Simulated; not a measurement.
{"reaction": "Zn(CH3)2 + SiH4 → Zn(SiH3)(CH3) + CH4", "what": "Silylation in the gas: the SiH3 of SiH4 takes the place of CH3 on Zn, and that leaves with its H.", "about": "One reaction of two uncharged molecules in the gas. The first is a precursor for atomic layer or chemical vapour deposition, a fragment of one or the product of its earlier exchanges, and the other a co-reactant, etchant, by-product or radical that it may meet. Such reactions run where doses overlap, and are only analogues of those on a surface. The reaction was listed by rule, so the same pair may react faster in another way, and its molecules may never have been made. Each is taken as a monomer, though some, such as BH3 and many of Al's, dimerise. Formulas show which atoms are joined, and no multiple bonds.", "method": {"program": "PySCF 2.15.1, in Gaussian basis sets with density fitting. Elements beyond Kr have scalar-relativistic core potentials, and lighter ones no relativity.", "search": "The learned potential OrbMol-v2 searched each molecule's shapes, conformers and spins. It sought the path from random guesses with the bonds half made, and by drawing the free molecules together, and followed each saddle down on both sides. Isomers of one complex are taken to interconvert freely.", "structures": "The lowest few forms of each molecule and the lowest path's saddles were relaxed in ωB97X-D3(BJ), in def2-TZVP with def2-SVP on C and H. So were that path's intermediates, and the reactants' complex and the deepest one where the potential binds them by over 34 kJ/mol, in one whole spin. That functional also gave the harmonic vibrations (by finite differences), the dipoles, the Mayer bond orders and the Hirshfeld charges, whose free atoms are spherical, spin-restricted Hartree–Fock ones.", "energies": "Single points on those structures in def2-TZVPD, with no counterpoise correction. ωB97M-V is the main method, and each molecule has the spin that is lowest in it. Open shells are unrestricted, and so is a singlet saddle, pair's complex or molecule with a partly filled d shell, where ωB97X-D3(BJ) finds that lower. Those states were tested for stability only in that functional, from which the others start. The d⁰ molecules of Cr, Ru and Os were tested too, unless a doubt says otherwise, but are taken as open shells only where all four functionals prefer that by 8 kJ/mol or more, since exact exchange favours it. Other singlet molecules are restricted and untested. r²SCAN has no exact exchange, and usually puts barriers too low. Spin–orbit coupling is left out, but for the levels of free O, OH and halogen atoms, which are from separate first-order PBE0 runs in our DFT code.", "CCSD(T)": "On restricted Hartree–Fock orbitals with a frozen core, in def2-TZVPP, plus MP2's change on going to def2-QZVPP. It isn't extrapolated to a complete basis. Transition metals' outer s and p shells, and the d shells of Ga to Br and In to I, are correlated in these valence bases with no counterpoise correction, which overbinds their saddles and complexes (by up to 26 kJ/mol, or 39%, in a few tests in MP2).", "thermal_terms": "Ideal gases at 1 bar, of rigid rotors with unscaled harmonic vibrations, each in one conformer. The entropy of modes under about 100 cm⁻¹ is damped by Grimme's formula. All the methods share these terms.", "rates": "Transition-state theory from the free reactants over each saddle, with Eckart's tunnelling. That is in series with their meeting, as hard spheres 5 Å across, and with the products' parting, by detailed balance with such a meeting (or for a single product, with its falling apart at kT/h). They're forward rates, in the limit of high pressure, with any complex in a steady state. An error of 10 kJ/mol changes one eightfold at 300 °C. The shared entropies' error can be tenfold too, and isn't in the spread."}, "known_errors": ["Against measurements on small molecules, ωB97M-V missed three of our five marks. Its reaction enthalpies are off by 7 kJ/mol on average (8%) in 27 cases with no transition metal, which passed, and by 20 (24%) in 14 with one, which missed. Its 16 rates of abstraction are off threefold on average, which passed. Its 12 other rates are off twentyfold, and their changes between like cases by 106%, which missed. The worst are its only two of transition metals: Ti(NMe2)4 with NH3 is ten million times too slow, for no known reason, and Fe(CO)4 with H2, which changes spin, 20,000 times too fast. Its 20 activation energies are off by 7 kJ/mol (42%), which missed. In that order CCSD(T), which lacks that Ti case, is off by 6%, 16%, elevenfold, eightfold and 21%. Four more cases have no calculated rate. Nearly all the rates are of silanes and germanes, and none is of Mo, W, Ru, Rh or Ir, nor of an exchange between centres, a silylation, an addition to an oxo or a transfer of O.", "In 47 random cases with a rate, most of them small, a separate search from other random starts gave one over ten times higher in 1 (2%), by 300,000 times, and over ten times lower in 2.", "DFT refines only the potential's lowest saddle for a stage, unless that fails. "], "molecules": {"Zn(CH3)2": {"spin": "singlet", "reacting_bonds": ["Zn–C 1.94 Å, order 1.01"], "charges_e": ["Zn +0.48"], "dipole_D": 0.0, "symmetry_number": 6}, "SiH4": {"spin": "singlet", "reacting_bonds": ["H–Si 1.48 Å, order 0.96"], "dipole_D": 0.0, "symmetry_number": 12}, "Zn(SiH3)(CH3)": {"spin": "singlet", "reacting_bonds": ["Zn–Si 2.36 Å, order 0.93"], "charges_e": ["Zn +0.41"], "dipole_D": 0.99, "symmetry_number": 3}, "CH4": {"spin": "singlet", "reacting_bonds": ["H–C 1.10 Å, order 1.00"], "dipole_D": 0.0, "symmetry_number": 12}}, "reaction_enthalpy_at_298_K_kJ_mol": {"ωB97M-V": -35.7, "PW6B95-D3(BJ)": -42.1, "PBE0-D3(BJ)": -44.3, "r²SCAN-D4": -39.9, "CCSD(T)": -30.2, "range": "14.1 kJ/mol, 37% of their mean size", "signs": "agree"}, "of_which_zero_point_kJ_mol": 6.5, "reaction_entropy_at_298_K_J_mol_K": 5.5, "ωB97M-V_reaction_free_energy_at_1_bar_kJ_mol": {"100 °C": -37.7, "200 °C": -38.0, "300 °C": -38.3, "400 °C": -38.6}, "paths": [{"whole_spin": "singlet", "tries": 192, "path": "The lowest found. A lower one may exist.", "stages": [{"saddle_between": "the reactants' complex and the products' complex, by descents in DFT", "imaginary_mode_cm-1": "1461i", "enthalpy_over_the_free_reactants_at_298_K_kJ_mol": {"ωB97M-V": 185.6, "PW6B95-D3(BJ)": 174.7, "PBE0-D3(BJ)": 158.3, "r²SCAN-D4": 152.8, "CCSD(T)": 180.1, "range": "32.8 kJ/mol, 19% of their mean size", "signs": "agree"}, "of_which_zero_point_kJ_mol": -1.6, "entropy_at_298_K_J_mol_K": -111.0, "parting": ["Zn–C 2.14 Å, order 0.63", "H–Si 1.91 Å, order 0.36"], "forming": ["Zn–Si 2.61 Å, order 0.46", "H–C 1.59 Å, order 0.26"], "other_bonds_between_the_two": ["Zn–H 1.61 Å, order 0.30"], "charge_on_the_first_reactants_atoms_e": 0.09, "structure_Å": "Zn 0.00 0.00 0.00; C 1.53 0.58 -1.04; H 2.36 -0.14 -0.95; H 1.89 1.57 -0.72; H 1.27 0.64 -2.11; C -1.33 0.77 1.49; H -1.72 1.68 0.99; H -2.18 0.27 1.98; H -0.63 1.07 2.28; Si -1.15 -2.33 -0.12; H -1.27 -0.65 0.76; H -0.03 -3.28 0.18; H -1.51 -2.48 -1.56; H -2.33 -2.80 0.67"}]}], "rates": {"°C": [100, 200, 300, 400], "log10_rate_constant_cm3_per_molecule_and_s": {"ωB97M-V": [-37.4, -32.2, -28.6, -26.0], "PW6B95-D3(BJ)": [-35.9, -31.0, -27.6, -25.2], "PBE0-D3(BJ)": [-33.6, -29.1, -26.1, -23.9], "r²SCAN-D4": [-32.8, -28.5, -25.6, -23.5], "CCSD(T)": [-36.7, -31.6, -28.1, -25.6], "range": [4.6, 3.7, 3.0, 2.5]}, "ωB97M-V_log10_chance_per_collision": [-28.1, -22.9, -19.3, -16.8], "ωB97M-V_limited_at_300_°C_by": "a saddle", "ωB97M-V_tunnelling_factor_at_the_highest_saddle": [6.5, 2.7, 1.9, 1.6]}, "run_times": ["search over shapes, conformers and spins, with the learned potential OrbMol-v2, 4 runs (5 to 9 atoms): 9 to 19 s each on 4 vCPUs (AMD EPYC, Intel Xeon).", "ωB97X-D3(BJ) relaxations and vibrations, and single points in four functionals, in PySCF, 4 runs (5 to 9 atoms): 15 to 202 s each on 4 vCPUs (AMD EPYC).", "search for a reaction's path, with the learned potential OrbMol-v2, 2 runs (14 atoms): 310 to 494 s each on 16 vCPUs (AMD EPYC).", "ωB97X-D3(BJ) saddle search and vibrations, and single points in four functionals, in PySCF (14 atoms): 746 s on 8 vCPUs (AMD EPYC).", "CCSD(T) in a triple-zeta basis, and MP2 in that and a quadruple-zeta one, in PySCF (14 atoms): 1,130 s on 16 vCPUs (Intel Xeon).", "CCSD(T) in a triple-zeta basis, and MP2 in that and a quadruple-zeta one, in PySCF, 2 runs (9 atoms): 204 to 268 s each on 8 vCPUs (AMD EPYC, Intel Xeon).", "CCSD(T) in a triple-zeta basis, and MP2 in that and a quadruple-zeta one, in PySCF, 2 runs (5 atoms): 7 to 38 s each on 4 vCPUs (AMD EPYC)."]}